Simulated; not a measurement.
{"formula": "CaBi4Si3O13", "space_group": "P6_3", "property": "surface energy and band edges", "of": {"face": "(1 0 -1 2)", "terminations": ["O (out of BiSiO), with Bi (out of CaBi2O2) at 0.61 Å, 2 O (out of 3 O) at 1.04 Å, SiO2 (out of Si2O2) at 1.34 Å, O (out of 3 O) at 1.59 Å, 2 O at 1.80 Å, Si2O2 (out of Si2O3) at 2.04 Å and Bi2O at 2.31 Å beneath it as cut", "O (out of Si2O3), with 2 O (out of 3 O) at 0.44 Å, O at 0.59 Å, Si (out of Si2O2) at 0.77 Å, O (out of 3 O) at 1.08 Å, CaBiO2 (out of CaBi2O2) at 1.54 Å, BiO at 1.68 Å, SiO at 1.92 Å, BiSi (out of BiSiO) at 2.13 Å and BiO2 at 2.34 Å beneath it as cut"]}, "method": {"name": "r²SCAN on a slab", "program": "dft"}, "notes": ["The cut isn't flat, but goes round some atoms.", "The slab's two sides differ, so its energy and stress are their means, and any pair of numbers is in the order of the terminations.", "The slab is bare and stoichiometric. A learned potential (PET-OMat) chose its cut.", "The values leave out spin–orbit coupling.", "The remaining notes are on the crystal's structure and ground state.", "With spin–orbit coupling a gap in r²SCAN is usually too narrow, so it needn't be nearer the real one than the gap without."], "caution": "Some of these results are doubtful; see the notes after them.", "structure": {"cell": {"a": 9.638, "c": 7.073}, "sites": [["Ca", "2b", "1/3", "2/3", -0.0031], ["Bi", "2b", "1/3", "2/3", 0.4762], ["Bi", "6c", 0.0167, 0.2409, 0.7284], ["Si", "6c", 0.0259, 0.6194, 0.7608], ["O", "2a", 0, 0, 0.1712], ["O", "6c", 0.0759, 0.7428, 0.9411], ["O", "6c", 0.0928, 0.7469, 0.5828], ["O", "6c", 0.1272, 0.5265, 0.7651], ["O", "6c", 0.1649, 0.5032, 0.2512]], "relaxed_in": "r²SCAN", "starting_structure": "a guess, made by putting other elements into another crystal's structure, and relaxing or resizing it with learned potentials", "slab": {"atoms": 252, "thickness_A": 19.5, "surface_cell": {"a": 9.64, "b": 18.13, "gamma": 90.0}}}, "values": {"mean_surface_energy_J_per_m2": null, "ionisation_energy_eV": null, "electron_affinity_eV": null}, "ground_state": {"method": "r²SCAN", "program": "dft", "energy_above_hull_meV_per_atom": 9, "magnetic_order": "none"}, "notes_on_the_results": {"notes": ["As cut, the slab has an electric field inside, from a polar cut or from charge that passes between its sides, and it wasn't relaxed. Another termination of this face needn't have one. Such a field tilts a slab's levels, and makes its energy depend on its thickness. So its figures are unreliable, and none is given as a value.", "The cut breaks 6.3 Bi–O (2.26 to 2.42 Å) and 4.6 Ca–O (2.40 to 2.94 Å) bonds per nm², besides 8.0 Bi–O (2.70 to 2.89 Å) contacts, for the two new faces together.", "The remaining notes are on the crystal's structure and ground state.", "The ground state's band edges weren't searched for again with spin–orbit coupling, so its gap with that may be too wide.", "Without spin–orbit coupling, a wide gap in r²SCAN of an oxide of Bi is typically within about 10% of the measured edge of absorption."], "on_the_method": {"known_error": "None applies, since it gives no value."}}, "run_times": {"this_property": ["The learned potential PET-OMat, first guess at the structure, which DFT may not use (42 atoms): 17 s on 4 vCPUs (AMD EPYC).", "The learned potential PET-OMat, screening and relaxations of candidate slabs, 6 runs: from 2.1 min (at most 128 atoms, 1 face) to 14 min (at most 200 atoms, 6 faces) on 16 vCPUs, summing to 33 min.", "r²SCAN single point, 19 runs: from 28 s (42 atoms, 48 k-points) to 27 min (210 atoms, 25 k-points, cell with vacuum) on 16 vCPUs, summing to 98 min.", "r²SCAN single point, 4 runs (42 atoms): from 50 s (3×3×3 k-mesh) to 2.1 min (30 k-points) on 4 vCPUs (Intel Xeon), summing to 5.9 min.", "r²SCAN single point (252 atoms, 18 k-points, cell with vacuum): 15 min on 32 vCPUs (Intel Xeon).", "r²SCAN relaxation in a fixed cell, 2 runs (6 k-points, cell with vacuum): 48 s (84 atoms, 9 steps) and 4.2 min (126 atoms, 10 steps) on 16 vCPUs.", "r²SCAN single point with band energies (126 atoms, 9 k-points, bands at 17 k-points, cell with vacuum): 2.8 min on 16 vCPUs (AMD EPYC).", "r²SCAN single point with band energies, 2 runs (42 atoms, bands at 1 k-point): 29 s (12 k-points) and 49 s (3×3×3 k-mesh) on 4 vCPUs (Intel Xeon).", "HSE06 single point with band energies (42 atoms, 12 k-points, bands at 1 k-point): 43 s on 16 vCPUs (AMD EPYC).", "Together these used 46 vCPU-hours.", "These runs were for 6 cuts of its faces together."]}}